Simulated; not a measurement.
{"step": "CH2CH* → CH2* + CH*", "face": "NiSi₂(111)", "method": "r²SCAN+rVV10 single points in two plane-wave PAW programs, our DFT code and VASP 6.6.1 (at 600 eV, mostly on its GW or hard potentials, with real-space projectors and from a rough start in RPBE), on a saddle and the minima on its two sides, as rev-vdW-DF2 made them from a learned potential's path. They share the slab of 108 atoms, the k-mesh and the smearing. Both values are without spin, so that they can be compared. rev-vdW-DF2 found no moment at the saddle, though r²SCAN may have a lower, magnetic state. The minima needn't be the lowest states of the reactants and products, and a star marks what is adsorbed. This tests the programs, and says nothing of the functional's own error.", "bonded": {"before": "C to 1 Ni and 1 Si; C to 1 Si", "top": "C to 1 Ni and 2 Si; C to 1 Si", "after": "C to 1 Ni and 2 Si; C to 1 Ni and 1 Si"}, "top_above_the_minimum_before_it_eV": {"our DFT code": 2.081, "VASP": 2.081, "difference": "0.000 eV, 0.0% of their mean size"}, "top_above_the_minimum_after_it_eV": {"our DFT code": 1.096, "VASP": 1.091, "difference": "0.005 eV, 0.5% of their mean size"}, "run_times": ["r²SCAN+rVV10 single point on a slab in our DFT code, with a search for lower electronic states, 3 runs (113 atoms): 267 to 327 s each on 16 vCPUs (AMD EPYC)."]}